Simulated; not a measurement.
{"formula": "Sr7Al4Si9", "space_group": "Fmm2", "property": "plasma frequency and Fermi velocity", "method": {"name": "r²SCAN", "program": "The DFT code and BoltzTraP2 26.3.1", "known_error": "In our tests on 28 metals, its plasma frequencies missed the measured ones by 13% in the median and were mostly too high, most of all in the magnets Fe and FeSn, at 1.7 and 2.6 times the measured."}, "notes": ["BoltzTraP2 interpolated the bands from 503 irreducible k-points. The sums over the Fermi surface are at 300 K, without spin–orbit coupling. The plasma frequency is Drude's, unscreened. All electrons are taken to have one mean free path λ, which isn't calculated. Correlations that make electrons heavier are left out."], "structure": {"cell": {"a": 9.813, "b": 24.914, "c": 8.251}, "sites": [["Sr", "4a", 0, 0, 0], ["Sr", "8b", 0.25, 0.25, 0.0713], ["Sr", "16e", 0.2238, 0.1016, 0.3289], ["Al", "8c", 0, 0.0626, 0.6292], ["Al", "8c", 0, 0.2011, 0.8268], ["Si", "4a", 0, 0, 0.3903], ["Si", "8c", 0, 0.1446, 0.0671], ["Si", "8c", 0, 0.1573, 0.5677], ["Si", "8c", 0, 0.2013, 0.31], ["Si", "8d", 0.1925, 0, 0.5962]], "relaxed_in": "r²SCAN", "starting_structure": "a guess, made by putting other elements into a known structure and scaling its cell"}, "values": {"plasma_frequency_eV": 1.61, "rms_fermi_velocity_1e5_m_per_s": 2.87, "resistivity_times_mean_free_path_1e-16_ohm_m2": 58.7, "lowest_plasma_frequency_eV": 1.2, "highest_plasma_frequency_eV": 1.97, "resistivity_times_mean_free_path_along_best_axis_1e-16_ohm_m2": 43.8, "resistivity_times_mean_free_path_along_worst_axis_1e-16_ohm_m2": 105}, "ground_state": {"method": "r²SCAN", "program": "dft", "energy_above_hull_meV_per_atom": 22, "magnetic_order": "none"}, "notes_on_the_results": {"notes": ["The plasma frequency is 1.97 eV along c, 1.57 along b and 1.20 along a, with a root mean square of 1.61. On their own k-mesh, these sums have 0.30 states per eV and atom at the Fermi level.", "The resistivity times λ is 43.8 × 10⁻¹⁶ Ω m² along c, 53.5 along b and 105 along a, with a harmonic mean of 58.7."]}, "run_times": {"this_property": ["r²SCAN single point with band energies, 7 runs (20 atoms, 96 k-points): from 19 s (bands at 37 k-points) to 65 s (bands at 320 k-points) on 16 vCPUs (AMD EPYC), summing to 5.4 min.", "BoltzTraP2, band interpolation and Boltzmann transport, 4 runs (20 atoms, 4 bands): from 2 s (79 irreducible k-points) to 3 s (212 irreducible k-points) on 4 vCPUs (AMD EPYC), summing to 10 s.", "Together these used 87 vCPU-minutes."]}}